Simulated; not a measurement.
{"formula": "LiAc4CuO8", "space_group": "Cmmm", "property": "elastic stiffness", "method": {"name": "r²SCAN, from the stresses under strains of about 1% with the atoms relaxed, at 0 K", "program": "dft", "known_error": "In our tests of r²SCAN on semiconductors and insulators without moments, the bulk modulus was typically 6% from the measured one (167 crystals), and the shear modulus 4%, mostly too high (57)."}, "notes": ["The constants are the independent ones, in Voigt's notation, with x along a and y in the plane of a and b.", "The first three moduli are a polycrystal's, as Hill's means of Reuss's and Voigt's bounds, and they give the sound speeds and the Debye temperature. The hydrostatic bulk modulus is a single crystal's, in the limit of zero pressure. The minimum conductivity is Cahill's estimate of what vibrations alone would carry in the same solid fully disordered, at high temperature, and isn't the crystal's.", "An elastically stable crystal can still have unstable vibrations.", "The values leave out spin–orbit coupling.", "The remaining notes are on the crystal's structure and ground state.", "In our tests on oxides and fluorides of Cu or Ag that is beyond divalent, the gap in r²SCAN was typically 45 to 65% narrower than HSE06's, which may itself be too wide."], "values": {"bulk_modulus_GPa": 114, "shear_modulus_GPa": 49.6, "young_modulus_GPa": 130, "poisson_ratio": 0.31, "elastically_stable": true, "elastic_constants_GPa": {"C11": 227, "C12": 66.7, "C13": 51.3, "C22": 199, "C23": 67.9, "C33": 226, "C44": 43.8, "C55": 26.4, "C66": 43.6}, "density_g_per_cm3": 8.26, "hydrostatic_bulk_modulus_GPa": 114, "bulk_modulus_bounds_GPa": [114, 114], "shear_modulus_bounds_GPa": [45.5, 53.8], "universal_anisotropy_index": 0.91, "bulk_over_shear_modulus": 2.29, "young_moduli_along_x_y_z_GPa": [200, 166, 199], "linear_compressibilities_along_x_y_z_per_TPa": [2.85, 3.1, 2.84], "longitudinal_sound_speed_km_per_s": 4.67, "transverse_sound_speed_km_per_s": 2.45, "mean_sound_speed_km_per_s": 2.74, "debye_temperature_K": 325, "minimum_lattice_thermal_conductivity_W_per_m_K": 0.84}, "structure": {"cell": {"a": 5.838, "b": 13.05, "c": 5.84}, "sites": [["Li", "2a", 0, 0, 0], ["Cu", "2c", 0.5, 0, 0.5], ["Ac", "4i", 0, 0.3536, 0], ["Ac", "4j", 0, 0.1473, 0.5], ["O", "8m", 0.25, 0.25, 0.2485], ["O", "8o", 0.2707, 0, 0.2711]], "relaxed_in": "r²SCAN", "starting_structure": "a guess, made by putting other elements into another crystal's structure, and relaxing or resizing it with learned potentials"}, "ground_state": {"method": "r²SCAN", "program": "dft", "energy_above_hull_meV_per_atom": 14, "magnetic_order": "none"}, "run_times": {"this_property": ["r²SCAN relaxation in a fixed cell for the elastic constants, 7 runs (14 atoms, 300 k-points): from 56 s (3 steps) to 2.1 min (5 steps) on 16 vCPUs (Intel Xeon), summing to 11 min."]}}